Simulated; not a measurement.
{"material": "I4/mmm TaNi₂(001) on Pc Ag₂ZnSiS₄(010)", "family": "metals on semiconductors and insulators", "design": {"substrate": "Ag2ZnSiS4", "film": "TaNi2", "fit": 1}, "method": "One abrupt interface between two stoichiometric slabs in vacuum, at 0 K, with the film strained to the substrate. Indices are on the axes of each space group's standard setting. Each crystal was relaxed beforehand in r²SCAN+rVV10 in VASP. The learned potential PET-MAD ranked its faces and endings, and with D3 chose the arrangement, and but for magnetic metals and some other magnets set the film's thinning and inner displacements and each slab's far face, which DFT holds as they are. r²SCAN+rVV10 in our DFT code (PAW, 480 eV, dipole correction) relaxed up to 6 Å on each side of the interface, and the same atoms of each slab alone, for up to three pairs of endings. The values are those of the pair with the highest work of separation less the cost of its two cuts, which is the potential's less what the bare slabs gain in DFT. Band edges are those of the unstrained bulk crystals in HSE06, plus any spin–orbit shift from r²SCAN in VASP, lined up by the atoms' potentials in each slab's middle, and followed to the interface along any field there.", "check_against_measurements": {"summary": "The barriers were compared with published measurements on 249 pairs, whatever face was measured and with a pair's two barriers related by its measured gap, and were 0.45 eV off for electrons and 0.53 for holes (root mean square), with the largest misses on wide gaps. Their differences between two substrates under one metal beat predicting none, though for electrons only narrowly without the gaps of over 5 eV, but those between two metals on one substrate didn't: they were 0.44 eV off against 0.38, though 70% of those measured at 0.2 eV or more had the right sign. The works were compared with those of 62 pairs, mostly from liquid drops on ceramics or glass and then raised by 28% (the median by which the solid metals' calculated surface energies exceed their liquids' measured surface tensions), and were 0.76 J/m² too high on average, most of all on nitrides, SiC and diamond, and their differences were worse than predicting none (1.04 against 0.54 J/m²). The dipole is unchecked. Where two metals' barriers were calculated to differ by 0.65 eV or more, the measured difference was typically a third of that, so a ranking of metals is the calculation's, and may not hold in real contacts. The 25 electron barriers that were calculated at 0.6 eV or less, with 1.5 eV or more for holes, were 0.5 eV too low on average. About a fifth of the library was added after this comparison: most of its magnets, ordered alloys and semimetals, every crystal of over 24 atoms, and those with Pr, Nd or a noble gas. Eleven electron barriers with those metals, seven of them Cr's, were then 0.77 eV off, or 0.43 without Cr on BN, which was 2.2 eV too low. Three more were stopped unfinished.", "properties": {"electron barrier": {"bar": "missed, with an error in a change of substrate of 0.63 eV, against a bar of 0.40 and 1.31 for predicting no change", "least_change_taken_as_resolved": "0.65 eV"}, "hole barrier": {"bar": "missed, with an error in a change of substrate of 0.80 eV, against a bar of 0.40 and 1.71 for predicting no change", "least_change_taken_as_resolved": "0.8 eV"}}, "failed": {"a barrier's change between two metals on one substrate": "an error of 0.44 eV, against a bar of 0.40 and 0.38 for predicting no change", "work of separation": "an error in a change of 1.04 J/m², against a bar of 0.45 and 0.54 for predicting no change"}}, "known_limit": "Against measurements of liquid metals on crystals with a gap, this method's works of separation did worse than predicting no change. They are those of ideal, clean faces, and can be many times the measured ones, above all on diamond, SiC and nitrides.", "warnings": ["Nothing tests how far the two crystals would react in time, or whether this interface could be grown. Other faces, endings or oxygen contents can give very different values."], "caution": "Some of these results are doubtful; see the notes after them.", "substrate": {"formula": "Ag2ZnSiS4", "space_group": "Pc", "lattice_lengths_A": [6.402, 6.529, 10.095], "face": "(010)", "cells_in_the_ending": 1, "outer_planes_before_relaxing": "AgZnS₂, SiS at 1.0 Å, AgS at 1.3 Å", "on_the_relaxed_bare_face": "each element's outermost atom lies at a depth of 0.0 Å for S, 0.9 Å for Ag, 1.1 Å for Zn and 1.1 Å for Si", "hse06_gap_eV": 2.98, "r2scan_rvv10_gap_without_spin_orbit_coupling_eV": 2.24, "spin_orbit_coupling_included": true, "bare_ionisation_energy_eV": 6.68, "bare_electron_affinity_eV": 3.7}, "film": {"formula": "TaNi2", "space_group": "I4/mmm", "lattice_lengths_A": [3.135, 3.135, 7.807], "face": "(001)", "cells_in_the_ending": 1, "outer_planes_before_relaxing": "Ni, Ta at 1.3 Å, Ni at 2.6 Å", "on_the_relaxed_bare_face": "each element's outermost atom lies at a depth of 0.0 Å for Ni and 1.2 Å for Ta", "note": "The lattice lengths are the unstrained crystal's, and the bare levels the strained film's.", "bare_work_function_eV": 5.22}, "fit": "10 cells of TaNi₂(001) on 2 of Ag₂ZnSiS₄(010), with [010] along [100], in 100.6 Å² and 186 atoms; the film is strained by +2.2% and +0.2% in the plane and −0.7% along its normal", "values": {"electron_barrier_eV": 1.32, "hole_barrier_eV": 1.67, "work_of_separation_J_per_m2": 1.91, "shortest_distance_across_A": 2.2, "interface_dipole_eV": 0.2}, "standard_errors": {}, "definitions": {"electron_barrier_eV": "The substrate's conduction edge less the Fermi level.", "hole_barrier_eV": "The Fermi level less the substrate's valence edge.", "work_of_separation_J_per_m2": "The energy to part the interface into two relaxed slabs, with the film still strained.", "shortest_distance_across_A": "The shortest distance between an atom of the substrate and one of the film.", "interface_dipole_eV": "How far joining raises the film's levels against the substrate's, from where a common vacuum level puts them."}, "search": ["the learned potential PET-MAD, with D3's dispersion, relaxed 32 placings, and has a work of separation of 2.04 J/m² for this one", "Ag₂ZnSiS₄ ends, before relaxing and in one cell of its face, in AgZnS₂, SiS at 1.0 Å, AgS at 1.3 Å", "TaNi₂ ends, before relaxing and in one cell of its face, in Ni, Ta at 1.3 Å, Ni at 2.6 Å"], "other_endings": [], "bonding": "shortest distance across 2.20 Å (Ni–S, the film's atom first); contacts within 1.17 times their covalent radii and 0.7 Å of both atoms' shortest: Ni–S 8.9 per nm² at 2.20–2.51 Å, Ni–Zn 8.0 per nm² at 2.41–2.74 Å, Ni–Ag 9.9 per nm² at 2.55–2.93 Å, Ta–S 2.0 per nm² at 2.73–2.83 Å, Ta–Zn 2.0 per nm² at 2.73–2.77 Å, Ta–Ag 2.0 per nm² at 2.81–3.00 Å", "structure": {"cell_A": [[6.402, 0.0, 0.0], [-0.13, 15.715, 0.0], [0.0, 0.0, 43.2]], "symbols": "S Ag S Zn S Si Ag S S Ag Si S Zn S Ag S S Ag S Zn S Si Ag S S Ag Si S Zn S Ag S S Ag S Zn S Si Ag S S Ag Si S Zn S Ag S S Ag S Zn S Si Ag S S Ag Si S Zn S Ag S S Ag S Zn S Si Ag S S Ag Si S Zn S Ag S S Ag S Zn S Si Ag S S Ag Si S Zn S Ag S Ni Ta Ni Ni Ta Ni Ni Ta Ni Ni Ta Ni Ni Ta Ni Ni Ta Ni Ni Ta Ni Ni Ta Ni Ni Ta Ni Ni Ta Ni Ni Ta Ni Ni Ta Ni Ni Ta Ni Ni Ta Ni Ni Ta Ni Ni Ta Ni Ni Ta Ni Ni Ta Ni Ni Ta Ni Ni Ta Ni Ni Ta Ni Ni Ta Ni Ni Ta Ni Ni Ta Ni Ni Ta Ni Ni Ta Ni Ni Ta Ni Ni Ta Ni Ni Ta Ni Ni Ta Ni", "substrate_atoms": 96, "positions_from_the_learned_potential_A": [[3.69, 6.22, 6.81], [5.93, 5.83, 7.69], [4.04, 1.84, 7.13], [6.16, 1.88, 7.87], [1.08, 0.06, 7.74], [3.24, 0.03, 7.95], [3.35, 4.12, 8.16], [0.75, 3.83, 8.51], [3.79, 7.84, 10.03], [-0.06, 7.83, 10.09], [0.01, 3.99, 10.51], [4.28, 4.07, 10.58], [3.19, 5.99, 11.29], [0.85, 5.76, 11.34], [3.09, 1.98, 11.35], [0.6, 2.17, 11.48], [3.78, 6.13, 13.56], [6.26, 5.9, 13.69], [4.05, 1.79, 13.71], [6.38, 2.03, 13.73], [1.09, 0.14, 14.48], [3.22, 0.04, 14.58], [3.17, 3.93, 14.79], [0.65, 3.87, 14.96], [3.82, 7.8, 16.61], [-0.06, 7.86, 16.78], [-0.02, 3.97, 16.98], [4.26, 4.07, 17.08], [3.14, 5.96, 17.84], [0.82, 5.72, 17.85], [3.09, 1.98, 17.88], [0.61, 2.2, 18.01], [4.01, 6.39, 19.84], [-0.01, 5.69, 20.31], [4.28, 1.69, 20.13], [0.22, 1.99, 20.36], [1.31, 0.17, 21.43], [3.31, 15.71, 21.11], [3.57, 4.1, 20.72], [1.09, 3.87, 21.6], [3.65, 7.15, 22.88], [6.11, 7.69, 22.96], [0.13, 4.14, 23.49], [4.5, 3.75, 23.08], [3.74, 5.03, 24.8], [0.54, 5.95, 24.74], [3.85, 1.68, 24.59], [0.78, 2.6, 24.86], [3.63, 14.08, 6.81], [5.87, 13.69, 7.69], [3.98, 9.7, 7.13], [6.09, 9.74, 7.87], [1.02, 7.92, 7.74], [3.17, 7.89, 7.95], [3.29, 11.98, 8.16], [0.68, 11.69, 8.51], [3.72, 15.7, 10.03], [-0.13, 15.69, 10.09], [-0.06, 11.84, 10.51], [4.21, 11.93, 10.58], [3.13, 13.85, 11.29], [0.79, 13.62, 11.34], [3.02, 9.84, 11.35], [0.53, 10.03, 11.48], [3.71, 13.99, 13.56], [6.2, 13.76, 13.69], [3.99, 9.65, 13.71], [6.31, 9.88, 13.73], [1.03, 8.0, 14.48], [3.15, 7.89, 14.58], [3.1, 11.79, 14.79], [0.58, 11.73, 14.96], [3.75, 15.66, 16.61], [-0.13, 15.72, 16.78], [-0.08, 11.82, 16.98], [4.19, 11.93, 17.08], [3.08, 13.81, 17.84], [0.76, 13.58, 17.85], [3.03, 9.83, 17.88], [0.54, 10.06, 18.01], [3.74, 13.89, 20.09], [-0.08, 13.95, 20.27], [3.92, 9.83, 20.41], [6.26, 9.97, 20.24], [1.01, 8.01, 20.82], [3.13, 7.95, 21.02], [3.07, 11.95, 21.73], [0.5, 11.77, 21.63], [4.42, 15.55, 22.9], [0.74, 0.08, 24.08], [6.25, 11.5, 23.64], [4.17, 11.6, 24.1], [3.63, 14.45, 24.74], [0.64, 13.19, 24.75], [3.76, 8.58, 24.77], [0.65, 9.66, 24.43], [5.46, 0.18, 36.39], [3.85, 1.75, 35.19], [5.46, 0.18, 33.85], [3.85, 1.76, 32.59], [5.46, 0.18, 31.3], [0.54, 14.24, 29.97], [5.57, 0.19, 28.75], [3.85, 1.76, 27.54], [5.32, 0.15, 26.23], [5.35, 12.75, 36.39], [3.74, 14.32, 35.19], [5.36, 12.76, 33.85], [3.74, 14.33, 32.59], [5.36, 12.76, 31.3], [0.56, 11.25, 30.0], [5.31, 12.74, 28.67], [3.75, 14.35, 27.54], [5.09, 12.78, 26.0], [5.38, 9.61, 36.39], [3.77, 11.18, 35.19], [5.38, 9.61, 33.85], [3.77, 11.18, 32.59], [5.39, 9.61, 31.3], [0.6, 8.03, 30.02], [5.44, 9.65, 28.72], [3.77, 11.13, 27.39], [5.65, 9.58, 26.19], [5.41, 6.47, 36.39], [3.79, 8.04, 35.19], [5.41, 6.47, 33.85], [3.8, 8.04, 32.59], [5.41, 6.47, 31.3], [0.62, 4.91, 29.99], [5.46, 6.44, 28.71], [3.79, 8.08, 27.5], [5.24, 6.52, 26.15], [5.43, 3.32, 36.39], [3.82, 4.89, 35.19], [5.44, 3.33, 33.85], [3.82, 4.9, 32.59], [5.44, 3.33, 31.3], [0.65, 1.78, 30.02], [5.52, 3.34, 28.7], [3.83, 4.9, 27.52], [5.3, 3.28, 26.17], [2.26, 0.18, 36.39], [0.65, 1.75, 35.19], [2.26, 0.18, 33.85], [0.65, 1.76, 32.59], [2.26, 0.18, 31.3], [3.74, 14.37, 30.04], [2.15, 0.19, 28.75], [0.65, 1.74, 27.36], [2.41, 0.14, 26.25], [2.15, 12.75, 36.39], [0.54, 14.32, 35.19], [2.16, 12.76, 33.85], [0.54, 14.33, 32.59], [2.16, 12.76, 31.3], [3.79, 11.15, 29.98], [2.22, 12.72, 28.71], [0.53, 14.33, 27.35], [2.31, 12.83, 26.16], [2.18, 9.61, 36.39], [0.57, 11.18, 35.19], [2.18, 9.61, 33.85], [0.57, 11.18, 32.59], [2.19, 9.61, 31.3], [3.79, 8.04, 30.0], [2.12, 9.67, 28.73], [0.58, 11.27, 27.47], [1.96, 9.65, 26.21], [2.21, 6.47, 36.39], [0.59, 8.04, 35.19], [2.21, 6.47, 33.85], [0.6, 8.04, 32.59], [2.21, 6.47, 31.3], [3.83, 4.88, 30.03], [2.17, 6.43, 28.7], [0.6, 8.02, 27.5], [2.35, 6.48, 26.12], [2.23, 3.32, 36.39], [0.62, 4.89, 35.19], [2.24, 3.33, 33.85], [0.62, 4.9, 32.59], [2.24, 3.33, 31.3], [3.85, 1.76, 30.01], [2.15, 3.35, 28.69], [0.62, 4.92, 27.3], [2.44, 3.31, 26.16]], "relaxed_positions_A": [[3.69, 6.22, 6.81], [5.93, 5.83, 7.69], [4.04, 1.84, 7.13], [6.16, 1.88, 7.87], [1.08, 0.06, 7.74], [3.24, 0.03, 7.95], [3.35, 4.12, 8.16], [0.75, 3.83, 8.51], [3.79, 7.84, 10.03], [-0.06, 7.83, 10.09], [0.01, 3.99, 10.51], [4.28, 4.07, 10.58], [3.19, 5.99, 11.29], [0.85, 5.76, 11.34], [3.09, 1.98, 11.35], [0.6, 2.17, 11.48], [3.78, 6.13, 13.56], [6.26, 5.9, 13.69], [4.05, 1.79, 13.71], [6.38, 2.03, 13.73], [1.09, 0.14, 14.48], [3.22, 0.04, 14.58], [3.17, 3.93, 14.79], [0.65, 3.87, 14.96], [3.82, 7.8, 16.61], [-0.06, 7.86, 16.78], [-0.02, 3.97, 16.98], [4.26, 4.07, 17.08], [3.14, 5.96, 17.84], [0.82, 5.72, 17.85], [3.09, 1.98, 17.88], [0.61, 2.2, 18.01], [4.01, 6.39, 19.83], [-0.01, 5.68, 20.31], [4.25, 1.7, 20.15], [0.2, 2.01, 20.37], [1.28, 0.18, 21.44], [3.28, 15.71, 21.13], [3.54, 4.11, 20.71], [1.09, 3.89, 21.6], [3.62, 7.18, 22.85], [6.07, 7.69, 22.91], [0.14, 4.22, 23.5], [4.51, 3.81, 23.07], [3.74, 4.99, 24.83], [0.55, 6.05, 24.77], [3.86, 1.71, 24.58], [0.75, 2.68, 24.86], [3.63, 14.08, 6.81], [5.87, 13.69, 7.69], [3.98, 9.7, 7.13], [6.09, 9.74, 7.87], [1.02, 7.92, 7.74], [3.17, 7.89, 7.95], [3.29, 11.98, 8.16], [0.68, 11.69, 8.51], [3.72, 15.7, 10.03], [-0.13, 15.69, 10.09], [-0.06, 11.84, 10.51], [4.21, 11.93, 10.58], [3.13, 13.85, 11.29], [0.79, 13.62, 11.34], [3.02, 9.84, 11.35], [0.53, 10.03, 11.48], [3.71, 13.99, 13.56], [6.2, 13.76, 13.69], [3.99, 9.65, 13.71], [6.31, 9.88, 13.73], [1.03, 8.0, 14.48], [3.15, 7.89, 14.58], [3.1, 11.79, 14.79], [0.58, 11.73, 14.96], [3.75, 15.66, 16.61], [-0.13, 15.72, 16.78], [-0.08, 11.82, 16.98], [4.19, 11.93, 17.08], [3.08, 13.81, 17.84], [0.76, 13.58, 17.85], [3.03, 9.83, 17.88], [0.54, 10.06, 18.01], [3.74, 13.89, 20.11], [-0.09, 13.94, 20.29], [3.91, 9.84, 20.38], [6.25, 9.95, 20.24], [1.0, 8.0, 20.78], [3.12, 7.96, 20.99], [3.05, 11.91, 21.78], [0.48, 11.73, 21.62], [4.37, 15.54, 22.95], [0.72, 0.08, 24.16], [6.27, 11.42, 23.65], [4.18, 11.54, 24.13], [3.64, 14.42, 24.79], [0.67, 13.1, 24.72], [3.77, 8.58, 24.76], [0.67, 9.59, 24.43], [5.46, 0.19, 36.41], [3.85, 1.76, 35.21], [5.47, 0.19, 33.88], [3.85, 1.76, 32.62], [5.47, 0.19, 31.32], [0.55, 14.26, 29.99], [5.56, 0.19, 28.78], [3.86, 1.75, 27.58], [5.37, 0.17, 26.25], [5.36, 12.76, 36.41], [3.75, 14.33, 35.21], [5.36, 12.76, 33.88], [3.75, 14.33, 32.62], [5.36, 12.76, 31.32], [0.56, 11.23, 30.01], [5.33, 12.76, 28.69], [3.75, 14.37, 27.55], [5.16, 12.79, 26.06], [5.38, 9.62, 36.41], [3.77, 11.19, 35.21], [5.39, 9.62, 33.88], [3.78, 11.19, 32.62], [5.39, 9.62, 31.32], [0.61, 8.05, 30.02], [5.44, 9.62, 28.73], [3.79, 11.14, 27.41], [5.62, 9.6, 26.21], [5.41, 6.47, 36.41], [3.8, 8.04, 35.21], [5.41, 6.48, 33.88], [3.8, 8.05, 32.62], [5.42, 6.48, 31.32], [0.62, 4.93, 30.0], [5.46, 6.47, 28.73], [3.79, 8.06, 27.52], [5.24, 6.48, 26.18], [5.44, 3.33, 36.41], [3.82, 4.9, 35.21], [5.44, 3.33, 33.88], [3.83, 4.91, 32.62], [5.44, 3.33, 31.32], [0.65, 1.77, 30.03], [5.54, 3.33, 28.74], [3.84, 4.88, 27.55], [5.34, 3.26, 26.22], [2.26, 0.19, 36.41], [0.65, 1.76, 35.21], [2.27, 0.19, 33.88], [0.65, 1.76, 32.62], [2.27, 0.19, 31.32], [3.75, 14.36, 30.04], [2.17, 0.19, 28.77], [0.66, 1.73, 27.42], [2.38, 0.17, 26.26], [2.16, 12.76, 36.41], [0.55, 14.33, 35.21], [2.16, 12.76, 33.88], [0.55, 14.33, 32.62], [2.16, 12.76, 31.32], [3.8, 11.16, 29.98], [2.23, 12.73, 28.73], [0.53, 14.36, 27.39], [2.27, 12.81, 26.21], [2.18, 9.62, 36.41], [0.57, 11.19, 35.21], [2.19, 9.62, 33.88], [0.57, 11.19, 32.62], [2.19, 9.62, 31.32], [3.8, 8.05, 30.02], [2.13, 9.65, 28.74], [0.58, 11.28, 27.49], [2.0, 9.68, 26.23], [2.21, 6.47, 36.41], [0.6, 8.04, 35.21], [2.21, 6.48, 33.88], [0.6, 8.05, 32.62], [2.22, 6.48, 31.32], [3.83, 4.89, 30.04], [2.17, 6.45, 28.72], [0.6, 8.03, 27.49], [2.35, 6.44, 26.16], [2.24, 3.33, 36.41], [0.62, 4.9, 35.21], [2.24, 3.33, 33.88], [0.63, 4.91, 32.62], [2.24, 3.33, 31.32], [3.85, 1.77, 30.04], [2.15, 3.34, 28.73], [0.62, 4.91, 27.36], [2.41, 3.29, 26.2]], "largest_force_eV_per_A": 0.035}, "notes_on_the_results": {"warnings": ["The joined cell has rearranged, moving an atom of Ag in Ag₂ZnSiS₄ by 1.5 Å, and another search could end elsewhere.", "The crystals have begun to react or mix, and the values include that. These atoms have lost at least half of their shortest bonds to their own crystal, and are bonded to the other: 3 S of Ag₂ZnSiS₄ (from Zn to Ni)."]}, "run_times": ["structure search with the learned potential PET-MAD and D3 (186 atoms): 281 s on 16 vCPUs (Intel Xeon).", "r²SCAN+rVV10 potentials and edges of a bulk crystal in our DFT code (16 atoms): 14 s on 16 vCPUs (AMD EPYC).", "HSE06 band edges of a bulk crystal in our DFT code (16 atoms): 9 s on 16 vCPUs (AMD EPYC).", "r²SCAN+rVV10 relaxation of a slab in our DFT code, 3 runs (90 to 186 atoms): 115 to 1,750 s each on 16 vCPUs (AMD EPYC).", "r²SCAN+rVV10 single point of a slab in our DFT code (186 atoms): 342 s on 60 vCPUs (Intel Xeon).", "r²SCAN+rVV10 single point of a slab in our DFT code, 2 runs (90 to 96 atoms): 40 to 119 s each on 16 vCPUs (AMD EPYC, Intel Xeon)."]}